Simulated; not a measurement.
{"formula": "RaAc2MnS5", "space_group": "I4/mcm", "property": "effective masses", "method": {"name": "r²SCAN+rVV10 without spin–orbit coupling or phonons, as the bare bands' conductivity masses, averaged over each edge's carriers at 300 K", "program": "The DFT code and BoltzTraP2 26.3.1", "known_error": "We have no test on magnets, whose masses depend strongly on the functional."}, "notes": ["A carrier's mass is the harmonic mean over directions.", "The distance to the next band is the least at one k-point, among the states within 0.1 eV of the edge.", "Spin–orbit coupling on its heavy atoms can change the masses markedly.", "Spin–orbit coupling splits a degenerate valence top, and can make the holes' density-of-states mass lighter.", "The moments are held in their order, which a real crystal may have lost at 300 K. Another order, even of nearly the same energy, can halve or double a heavy mass.", "Coordinates of k are in the reciprocal axes of the conventional cell.", "The remaining notes are on the crystal's structure and ground state.", "Nearly all the compounds of Ra from which the hull is built are copies of like elements' compounds, so a missing competing phase is likelier than usual.", "Without a U, the gap in r²SCAN+rVV10 of a compound with moments on an open d shell can be several times too narrow.", "r²SCAN+rVV10 can choose the wrong magnetic order, or give one to a crystal that really has none."], "values": {"electron_mass_mₑ": 0.56, "electron_masses_by_direction_mₑ": {"in the ab plane": 0.47, "along c": 0.88}, "electron_density_of_states_mass_mₑ": 0.55, "effective_density_of_conduction_states_at_300_K_per_cm3": 1e+19, "conduction_bottom_at": "zone-boundary point k = (0, 0, 1)", "distance_to_the_next_conduction_band_of_its_spin_eV": 0.16, "hole_mass_mₑ": 2.5, "hole_masses_by_direction_mₑ": {"in the ab plane": 3.6, "along c": 1.6}, "hole_density_of_states_mass_mₑ": 6.0, "effective_density_of_valence_states_at_300_K_per_cm3": 3.6e+20, "valence_top_at": "Γ", "distance_to_the_next_valence_band_of_its_spin_eV": 0.0}, "structure": {"cell": {"a": 8.242, "c": 13.944}, "sites": [["Ra", "4a", 0, 0, 0.25], ["Mn", "4b", 0, 0.5, 0.25], ["Ac", "8h", 0.1625, 0.6625, 0], ["S", "4c", 0, 0, 0], ["S", "16l", 0.1494, 0.6494, 0.3627]], "relaxed_in": "r²SCAN+rVV10", "starting_structure": "a guess, made by putting other elements into another crystal's structure, with its cell estimated from like compounds, by learned potentials and a fit to DFT's volumes"}, "ground_state": {"method": "r²SCAN+rVV10", "program": "dft", "energy_above_hull_meV_per_atom": 0, "magnetic_order": "antiferromagnetic"}, "notes_on_the_results": {"notes": ["Two bands of one spin meet at the valence top, to within 5 meV."]}, "run_times": {"this_property": ["r²SCAN+rVV10 single point with band energies, 7 runs (18 atoms, 5×5×5 k-mesh, spin-polarised): from 77 s (bands at 18 k-points) to 14 min (bands at 320 k-points) on 16 vCPUs (Intel Xeon), summing to 49 min.", "BoltzTraP2, band interpolation and Boltzmann transport (18 atoms, 10 bands, 385 irreducible k-points): 8 s on 4 vCPUs (AMD EPYC).", "Together these used 13 vCPU-hours."]}}